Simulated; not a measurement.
{"series": "Pairs of Be on a site of In with a defect on a site of P in zinc-blende InP, at the charge +2", "what_changes": "the partner", "about": "These values are gathered from the members' own records, and the series may have further members that aren't given here. A pair of members is compared in the methods that have both. The methods disagree on it if two put it in opposite orders, each by more than any stated margin, and it's otherwise too close to tell if one is within that margin. Signs are counted likewise. A percentage is null where the mean size is within the margin. Agreement between methods doesn't show that they're right.", "quantities": [{"quantity": "the relaxation volume with the Fermi level tied to the conduction band's edge, in Å³", "methods_and_checks": ["Plane-wave PAW DFT, from supercells' stresses, with each method on its own lattice. Against measurements, and as a share of their mean size, HSE06 missed the volumes of 12 dopants in Si, Ge, GaAs and diamond by 20% on average, the pressure shifts of 16 levels in Si, Ge, GaAs and InP by 19%, and the traceless dipoles of 6 defects in Si and diamond by 26%, with every clear sign right. Most of those levels' shifts are largely the band's own. No other host was checked, and so no oxide or nitride."], "members": [{"member": "N on a site of P", "HSE06": 44.8, "DD-r²SCAN": 43.1, "r²SCAN": 42.7}, {"member": "O on a site of P", "HSE06": 45.0, "DD-r²SCAN": 43.4, "r²SCAN": 42.9}, {"member": "a vacancy of P", "HSE06": 32.4, "DD-r²SCAN": 31.8, "r²SCAN": 31.1}], "agreement": {"margin": 0.7, "all methods": {"on_each_member's_sign": {"agree": 3, "disagree": 0}, "on_each_pair's_order": {"agree": 2, "disagree": 0, "too_close_to_tell": 1}}, "DD-r²SCAN against HSE06": {"on_each_member's_sign": {"agree": 3, "disagree": 0}, "on_each_pair's_order": {"agree": 2, "disagree": 0, "too_close_to_tell": 1}, "mean_difference": -1.3, "mean_absolute_difference_as_percent_of_the_mean_size": 3.2, "mean_absolute_difference_in_changes_between_members_as_percent_of_their_mean_size": 8.7}, "r²SCAN against HSE06": {"on_each_member's_sign": {"agree": 3, "disagree": 0}, "on_each_pair's_order": {"agree": 2, "disagree": 0, "too_close_to_tell": 1}, "mean_difference": -1.83, "mean_absolute_difference_as_percent_of_the_mean_size": 4.5, "mean_absolute_difference_in_changes_between_members_as_percent_of_their_mean_size": 6.3}}}]}